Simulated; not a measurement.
{"material": "Pnma SrSnO₃(001) on Cmce P(010)", "family": "junctions of semiconductors and insulators", "design": {"substrate": "P", "film": "SrSnO3", "fit": 1}, "method": "One abrupt interface between two stoichiometric slabs in vacuum, at 0 K, with the film strained to the substrate. Indices are on the axes of each space group's standard setting. Each crystal was relaxed beforehand in r²SCAN+rVV10 in VASP. The learned potential PET-MAD ranked its faces and endings, and with D3 chose the arrangement, and but for magnetic metals and some other magnets set the film's thinning and inner displacements and each slab's far face, which DFT holds as they are. r²SCAN+rVV10 in our DFT code (PAW, 480 eV, dipole correction) relaxed up to 6 Å on each side of the interface, and the same atoms of each slab alone, for up to three pairs of endings. The values are those of the pair with the highest work of separation less the cost of its two cuts, which is the potential's less what the bare slabs gain in DFT. That pair's bare film is then compared, by its shape, with a table, made once beforehand, of the substrates that this library's calculations relaxed for the same cut of its face. Here the most like of them lies clearly above the lowest in a cell that tiles this one, of those with no more paired anions. So the film is also started from that lowest slab, strained to fit, and relaxed and run in the same way as the search's. It ends 0.17 J/m² lower, so the work of separation, the film's bare levels and the dipole are that film's. The field that carries the film's band edges to the interface in the joined cell is still fitted with the search's own film. Band edges are those of the unstrained bulk crystals in HSE06, plus any spin–orbit shift, lined up by the atoms' potentials in each slab's middle, and followed to the interface along any field there. The spin–orbit shifts of SrSnO₃ are from r²SCAN in VASP.", "check_against_measurements": {"summary": "The valence offsets were compared with published measurements on 103 pairs, whatever face was measured, and the conduction offsets on 40, many of them derived from measured gaps. They were 0.91 and 0.93 eV off (root mean square). Half of the valence offsets were within 0.38 eV, but 19 missed by over 1 eV, and the worst by 3.9 eV. Sorted afterwards, those with a face that is said to be made neutral by a partly filled plane, or with a warning of a field, did no better than predicting no change, and those with a gap of over 6 eV were about 1.2 eV off. The work and the dipole are unchecked. About a fifth of the library was added after this comparison: most of its magnets, ordered alloys and semimetals, every crystal of over 24 atoms, and those with Pr, Nd or a noble gas.", "properties": {"valence offset": {"bar": "missed, with a mean error in a change of 0.92 eV, against a bar of 0.35 and 1.76 for predicting no change", "least_change_taken_as_resolved": "0.95 eV"}, "conduction offset": {"bar": "missed, with a mean error in a change of 0.70 eV, against a bar of 0.35 and 1.42 for predicting no change", "least_change_taken_as_resolved": "0.95 eV"}}}, "known_limit": "Our DFT code often warns that a k-mesh, which is shifted off Γ, lacks the crystal's symmetry. For 107 bulk crystals with that warning, the HSE06 gaps were within 0.1 eV of VASP's. Its effect on the slabs is untested.", "warnings": ["Nothing tests how far the two crystals would react in time, or whether this interface could be grown. Other faces, endings or oxygen contents can give very different values."], "caution": "Some of these results are doubtful; see the notes after them.", "substrate": {"formula": "P", "space_group": "Cmce", "lattice_lengths_A": [3.287, 10.659, 4.484], "face": "(010)", "cells_in_the_ending": 1, "outer_planes_before_relaxing": "P₂, P₂ at 2.1 Å", "hse06_gap_eV": 0.39, "r2scan_rvv10_gap_without_spin_orbit_coupling_eV": 0.01, "spin_orbit_coupling_included": false, "bare_ionisation_energy_eV": 4.66, "bare_electron_affinity_eV": 4.26}, "film": {"formula": "SrSnO3", "space_group": "Pnma", "lattice_lengths_A": [5.719, 8.081, 5.718], "face": "(001)", "cells_in_the_ending": 1, "outer_planes_before_relaxing": "O, O at 0.4 Å, O at 1.2 Å, Sr₂Sn₂ at 1.6 Å (the cut goes through a plane of O₂, and leaves it partly filled, with O)", "on_the_relaxed_bare_face": "each element's outermost atom lies at a depth of 0.0 Å for O, 0.6 Å for Sr and 1.1 Å for Sn", "note": "The lattice lengths are the unstrained crystal's, and the bare levels the strained film's.", "hse06_gap_eV": 3.57, "r2scan_rvv10_gap_without_spin_orbit_coupling_eV": 2.65, "spin_orbit_coupling_included": true, "bare_ionisation_energy_eV": 7.56, "bare_electron_affinity_eV": 3.98}, "fit": "1 cell of SrSnO₃(001) on 3 of P(010), with [100] along [10-1], in 44.2 Å² and 130 atoms; the film is strained by −0.4% and −4.0% in the plane and +1.8% along its normal", "values": {"valence_offset_eV": -2.8, "conduction_offset_eV": 0.38, "work_of_separation_J_per_m2": 0.55, "shortest_distance_across_A": 1.52, "interface_dipole_eV": 0.11, "alignment": "straddling (type I), with the lower conduction edge in P and the higher valence edge in P"}, "standard_errors": {"valence_offset_eV": 0.01, "conduction_offset_eV": 0.01}, "definitions": {"valence_offset_eV": "The film's valence edge less the substrate's.", "conduction_offset_eV": "The film's conduction edge less the substrate's.", "work_of_separation_J_per_m2": "The energy to part the interface into two relaxed slabs, with the film still strained.", "shortest_distance_across_A": "The shortest distance between an atom of the substrate and one of the film.", "interface_dipole_eV": "How far joining raises the film's levels against the substrate's, from where a common vacuum level puts them.", "standard_errors": "Rough allowances for tied endings or joined cells, a field in a slab, charge in r²SCAN's bands or a semimetal's gap on the k-mesh. They aren't statistical, and leave out the method's own error."}, "search": ["the learned potential PET-MAD, with D3's dispersion, relaxed 32 placings of 2 pairs of endings, and has a work of separation of 0.94 J/m² for this one, against its own bare slabs", "P ends, before relaxing and in one cell of its face, in P₂, P₂ at 2.1 Å", "SrSnO₃ ends, before relaxing and in one cell of its face, in O, O at 0.4 Å, O at 1.2 Å, Sr₂Sn₂ at 1.6 Å (the cut goes through a plane of O₂, and leaves it partly filled, with O)"], "other_endings": ["with SrSnO₃ ending in O₂, O at 0.9 Å, Sr₂Sn₂ at 1.2 Å, O at 1.6 Å, the search's own cells rank 0.00 J/m² behind in the same DFT, and that pair was taken no further", "another pair of endings ties with the first, in this ranking or in the potential's alone, so its values could have come first"], "bonding": "shortest distance across 1.52 Å (O–P, the film's atom first); contacts within 1.17 times their covalent radii and 0.7 Å of both atoms' shortest: O–P 2.3 per nm² at 1.52 Å, Sr–P 2.3 per nm² at 3.48 Å", "structure": {"cell_A": [[3.287, 4.484, 0.0], [-6.574, 4.484, 0.0], [0.0, 0.0, 60.48]], "symbols": "P P P P P P P P P P P P P P P P P P P P P P P P P P P P P P P P P P P P P P P P P P P P P P P P P P P P P P P P P P P P O O O Sr Sn Sn Sr O O O O O O Sr Sn Sn Sr O O O O O O Sr Sn Sn Sr O O O O O O Sr Sn Sn Sr O O O O O O Sr Sn Sn Sr O O O O O O Sr Sn Sn Sr O O O O O O Sr Sn Sn Sr O O O", "substrate_atoms": 60, "positions_from_the_learned_potential_A": [[-1.65, 6.38, 7.64], [-3.3, 4.92, 7.63], [-1.65, 7.16, 9.73], [-3.3, 8.62, 9.73], [-3.29, 6.34, 12.95], [-1.64, 4.87, 12.95], [-3.29, 7.11, 15.06], [-4.93, 4.1, 15.06], [-1.64, 6.34, 18.28], [-3.29, 4.87, 18.28], [-1.64, 7.11, 20.39], [-3.29, 8.58, 20.39], [-3.29, 6.34, 23.61], [-1.64, 4.87, 23.61], [-3.29, 7.11, 25.72], [-4.93, 4.1, 25.72], [-1.63, 6.06, 28.99], [-3.28, 4.61, 28.91], [-1.61, 6.85, 31.08], [-3.3, 8.27, 31.36], [-4.94, 6.38, 7.64], [-0.01, 0.44, 7.63], [1.64, 2.67, 9.73], [-0.01, 4.14, 9.73], [-0.0, 1.85, 12.95], [-4.93, 4.87, 12.95], [0.0, 2.63, 15.06], [1.64, 4.1, 15.06], [-4.93, 6.34, 18.28], [-0.0, 0.39, 18.28], [1.64, 2.63, 20.39], [0.0, 4.1, 20.39], [-0.0, 1.85, 23.61], [-4.93, 4.87, 23.61], [0.0, 2.63, 25.72], [1.64, 4.1, 25.72], [-4.95, 6.06, 28.94], [0.03, 0.08, 28.86], [-4.9, 6.7, 31.1], [-0.0, 3.63, 31.02], [-1.65, 1.89, 7.64], [-0.01, 4.92, 7.63], [-1.65, 2.67, 9.73], [-3.3, 4.14, 9.73], [-0.0, 6.34, 12.95], [1.64, 4.87, 12.95], [-3.29, 2.63, 15.06], [-1.64, 4.1, 15.06], [-1.64, 1.85, 18.28], [-0.0, 4.87, 18.28], [-1.64, 2.63, 20.39], [-3.29, 4.1, 20.39], [-0.0, 6.34, 23.61], [1.64, 4.87, 23.61], [-3.29, 2.63, 25.72], [-1.64, 4.1, 25.72], [-1.59, 1.52, 28.81], [0.01, 4.57, 28.99], [-1.68, 2.22, 30.94], [-3.24, 3.82, 30.99], [0.14, 5.66, 52.85], [-4.56, 6.42, 52.79], [-3.71, 3.92, 52.16], [1.1, 3.81, 51.71], [-2.37, 2.53, 51.64], [-5.32, 5.06, 51.62], [-2.17, 6.0, 52.0], [-0.58, 1.56, 51.42], [-2.92, 8.0, 50.6], [-0.18, 6.35, 50.14], [-4.68, 5.77, 49.86], [-1.56, 3.92, 50.3], [1.11, 3.89, 49.2], [-3.83, 3.81, 48.71], [-0.56, 4.98, 48.77], [-3.82, 7.24, 48.79], [-0.48, 1.7, 48.78], [-2.23, 6.07, 48.33], [-3.16, 8.64, 47.47], [0.62, 6.09, 47.5], [-4.8, 6.4, 47.16], [-1.02, 3.85, 47.13], [-3.81, 3.91, 46.27], [1.16, 3.95, 45.87], [-2.19, 2.75, 45.86], [-5.48, 4.99, 45.86], [-2.26, 6.02, 45.85], [-0.58, 1.58, 45.44], [-2.87, 8.06, 44.56], [-0.07, 6.13, 44.59], [-4.51, 5.82, 44.25], [-1.72, 3.89, 44.22], [1.07, 3.82, 43.36], [-3.9, 3.78, 42.96], [-0.55, 4.99, 42.95], [-3.84, 7.23, 42.95], [-0.48, 1.71, 42.94], [-2.16, 6.15, 42.53], [-3.16, 8.64, 41.65], [0.62, 6.09, 41.68], [-4.8, 6.4, 41.34], [-1.02, 3.85, 41.31], [-3.81, 3.91, 40.45], [1.16, 3.95, 40.04], [-2.19, 2.75, 40.04], [-5.48, 4.99, 40.04], [-2.26, 6.02, 40.03], [-0.58, 1.58, 39.62], [-2.87, 8.06, 38.73], [-0.07, 6.13, 38.77], [-4.51, 5.8, 38.4], [-1.73, 3.89, 38.37], [1.0, 3.75, 37.44], [-3.87, 3.8, 37.09], [-0.57, 5.0, 37.12], [-3.82, 7.22, 37.16], [-0.59, 1.74, 37.19], [-2.09, 6.26, 36.7], [-3.25, 8.74, 35.91], [0.6, 6.04, 35.77], [-4.51, 6.31, 35.44], [-1.21, 3.93, 35.44], [-4.01, 3.77, 34.47], [1.13, 3.88, 34.42], [-2.16, 2.68, 34.05], [-5.55, 4.95, 34.32], [-2.19, 6.01, 34.25], [-0.22, 1.84, 33.81], [-3.26, 8.01, 33.06], [-0.09, 4.44, 32.31]], "relaxed_positions_A": [[-1.65, 6.38, 7.64], [-3.3, 4.92, 7.63], [-1.65, 7.16, 9.73], [-3.3, 8.62, 9.73], [-3.29, 6.34, 12.95], [-1.64, 4.87, 12.95], [-3.29, 7.11, 15.06], [-4.93, 4.1, 15.06], [-1.64, 6.34, 18.28], [-3.29, 4.87, 18.28], [-1.64, 7.11, 20.39], [-3.29, 8.58, 20.39], [-3.29, 6.34, 23.61], [-1.64, 4.87, 23.61], [-3.29, 7.11, 25.72], [-4.93, 4.1, 25.72], [-1.69, 6.24, 28.98], [-3.33, 4.77, 28.96], [-1.72, 7.05, 31.08], [-3.35, 8.55, 31.1], [-4.94, 6.38, 7.64], [-0.01, 0.44, 7.63], [1.64, 2.67, 9.73], [-0.01, 4.14, 9.73], [0.0, 1.85, 12.95], [-4.93, 4.87, 12.95], [0.0, 2.63, 15.06], [1.64, 4.1, 15.06], [-4.93, 6.34, 18.28], [0.0, 0.39, 18.28], [1.64, 2.63, 20.39], [0.0, 4.1, 20.39], [0.0, 1.85, 23.61], [-4.93, 4.87, 23.61], [0.0, 2.63, 25.72], [1.64, 4.1, 25.72], [-5.0, 6.23, 28.97], [-0.03, 0.23, 28.9], [-4.9, 6.94, 31.12], [-0.08, 3.81, 31.12], [-1.65, 1.89, 7.64], [-0.01, 4.92, 7.63], [-1.65, 2.67, 9.73], [-3.3, 4.14, 9.73], [0.0, 6.34, 12.95], [1.64, 4.87, 12.95], [-3.29, 2.63, 15.06], [-1.64, 4.1, 15.06], [-1.64, 1.85, 18.28], [0.0, 4.87, 18.28], [-1.64, 2.63, 20.39], [-3.29, 4.1, 20.39], [0.0, 6.34, 23.61], [1.64, 4.87, 23.61], [-3.29, 2.63, 25.72], [-1.64, 4.1, 25.72], [-1.68, 1.71, 28.87], [-0.06, 4.76, 29.06], [-1.76, 2.39, 31.03], [-3.31, 3.98, 31.06], [0.2, 5.63, 53.03], [-4.5, 6.39, 52.97], [-3.65, 3.89, 52.34], [1.16, 3.78, 51.9], [-2.31, 2.49, 51.82], [-5.26, 5.03, 51.8], [-2.11, 5.97, 52.18], [-0.52, 1.53, 51.61], [-2.86, 7.97, 50.78], [-0.13, 6.32, 50.32], [-4.62, 5.74, 50.05], [-1.5, 3.88, 50.48], [1.17, 3.86, 49.39], [-3.77, 3.78, 48.89], [-0.51, 4.95, 48.95], [-3.76, 7.21, 48.97], [-0.42, 1.67, 48.96], [-2.17, 6.04, 48.51], [-3.1, 8.61, 47.65], [0.68, 6.05, 47.68], [-4.75, 6.37, 47.35], [-0.96, 3.81, 47.31], [-3.75, 3.87, 46.46], [1.22, 3.92, 46.05], [-2.13, 2.71, 46.04], [-5.42, 4.96, 46.04], [-2.2, 5.99, 46.03], [-0.52, 1.55, 45.63], [-2.81, 8.03, 44.74], [-0.02, 6.1, 44.77], [-4.45, 5.78, 44.44], [-1.66, 3.85, 44.4], [1.12, 3.79, 43.55], [-3.84, 3.75, 43.14], [-0.49, 4.96, 43.13], [-3.78, 7.2, 43.13], [-0.43, 1.68, 43.13], [-2.11, 6.12, 42.72], [-3.1, 8.61, 41.83], [0.68, 6.05, 41.86], [-4.75, 6.37, 41.52], [-0.96, 3.81, 41.49], [-3.75, 3.87, 40.64], [1.22, 3.92, 40.23], [-2.13, 2.71, 40.22], [-5.42, 4.96, 40.22], [-2.2, 5.99, 40.21], [-0.52, 1.55, 39.81], [-2.81, 8.03, 38.92], [-0.02, 6.1, 38.95], [-4.4, 5.77, 38.66], [-1.69, 3.87, 38.57], [1.07, 3.75, 37.73], [-3.83, 3.79, 37.24], [-0.5, 4.96, 37.3], [-3.78, 7.18, 37.34], [-0.48, 1.71, 37.33], [-2.06, 6.18, 36.84], [-3.19, 8.67, 36.13], [0.66, 5.98, 35.94], [-4.72, 6.26, 35.79], [-1.05, 3.8, 35.66], [-3.76, 3.98, 34.66], [1.24, 3.78, 34.49], [-2.07, 2.62, 34.27], [-5.53, 4.83, 34.48], [-2.09, 5.91, 34.35], [-0.13, 1.77, 33.85], [-3.13, 7.84, 33.44], [-0.17, 4.56, 32.44]], "largest_force_eV_per_A": 0.049}, "notes_on_the_results": {"warnings": ["r²SCAN all but closes P's gap, so its edges are less sure.", "SrSnO₃'s bare levels, and so the dipole, are those of its partly filled plane, and may be far from a real surface's. So may the line-up, where the crystals hardly bond.", "The joined cell has rearranged, moving an atom of O in SrSnO₃ by 1.7 Å, and another search could end elsewhere.", "The crystals have begun to react or mix, and the values include that. These atoms have lost at least half of their shortest bonds to their own crystal, and are bonded to the other: 1 O of SrSnO₃ (from Sn to P).", "Alone, the slab of SrSnO₃ has rearranged, moving an atom of O by 2.8 Å. Its bare levels are that slab's, and the work is measured against it.", "The joined cell is the search's own, and wasn't started again from the lower bare film, so it may not be the lowest. A lower one would have a higher work, and could have another line-up and dipole.", "The comparison with measurements had each search's own bare slabs and joined cell, so it doesn't test a work that is found this way."]}, "run_times": ["structure search with the learned potential PET-MAD and D3 (130 atoms): 344 s on 16 vCPUs (AMD EPYC).", "r²SCAN+rVV10 potentials and edges of a bulk crystal in our DFT code, 2 runs (4 to 20 atoms): 6 to 15 s each on 16 vCPUs (AMD EPYC).", "HSE06 band edges of a bulk crystal in our DFT code (4 atoms): 7 s on 16 vCPUs (AMD EPYC).", "HSE06 band edges of a bulk crystal in our DFT code (20 atoms): 12 s on 60 vCPUs (AMD EPYC).", "r²SCAN+rVV10 relaxation of a slab in our DFT code, 5 runs (60 to 130 atoms): 46 to 1,095 s each on 16 vCPUs (AMD EPYC, Intel Xeon).", "r²SCAN+rVV10 single point of a slab in our DFT code, 5 runs (60 to 130 atoms): 40 to 235 s each on 16 vCPUs (Intel Xeon).", "r²SCAN+rVV10 relaxation of the film that starts from the table's slab in our DFT code (70 atoms): 138 s on 16 vCPUs (Intel Xeon).", "r²SCAN+rVV10 single point of the film that starts from the table's slab in our DFT code (70 atoms): 105 s on 16 vCPUs (Intel Xeon).", "HSE06 band edges of P, at listed points and over the zone, in our DFT code (4 atoms): 12 s on 16 vCPUs (AMD EPYC).", "HSE06 band edges of SrSnO₃, at listed points and over the zone, in our DFT code (20 atoms): 17 s on 16 vCPUs (AMD EPYC)."]}